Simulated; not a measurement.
{"formula": "PbSbO(PO4)", "space_group": "P-1", "property": "orbital make-up of the electronic states", "method": {"name": "r²SCAN, with Löwdin's projections of the states", "program": "our DFT code", "known_error": "In our tests on 61 crystals, our DFT code and VASP agreed within 0.05 eV on a centre and 1 point on a share nine times in ten, but another choice of orbitals often changes a share by 10 to 60% of itself, and typically moves a centre by 0.1 eV, or by 0.3 for an early metal's d and 0.7 for a metal's p."}, "notes": ["Our DFT code projects the states on free atoms' orbitals, made orthogonal by Löwdin's method, and our own script averages over energy, so counts and shares are approximate.", "A shell's centre is the mean energy of the middle 80% of its filled states, over all its element's atoms, and its marks are the means around their 10% and 90% points. Its count includes its share of the bonds, so a formally empty shell has one too.", "What a shell has below the lowest energy that is counted, as in the 2s bands of N, O and F, is left out, so its count can be short.", "Energies are from the valence-band top, and states are counted down to −12 eV, or −17 for Pb 6s and Sb 5s. A shell may have gaps between its marks, so its centre is a mean and needn't be a level. Weight in a distant band can pull a mark far out, and the centre too.", "The shares of the highest filled and the lowest empty state are means over any states that are degenerate with them. Those within 0.3 eV can differ, since a flatter band nearby can outweigh that state.", "The rest of the states lies in shells that aren't named, such as most elements' outer s, or in no orbital, as between the atoms.", "These states are calculated without spin–orbit coupling, which would split Pb 6p and Sb 5p.", "The remaining notes are on the crystal's structure and ground state.", "The gap in r²SCAN is typically 20 to 30% too narrow, by our tests.", "With spin–orbit coupling a gap in r²SCAN is usually too narrow, so it needn't be nearer the real one than the gap without."], "structure": {"cell": {"a": 6.009, "b": 6.804, "c": 6.875, "alpha": 105.19, "beta": 105.23, "gamma": 108.03}, "sites": [["Pb", "2i", 0.1597, 0.3331, 0.1394], ["Sb", "2i", 0.3866, 0.9518, 0.7367], ["P", "2i", 0.184, 0.3612, 0.6688], ["O", "2i", 0.0018, 0.6247, 0.2161], ["O", "2i", 0.0385, 0.1951, 0.4297], ["O", "2i", 0.2707, 0.9438, 0.9821], ["O", "2i", 0.3356, 0.5879, 0.666], ["O", "2i", 0.3721, 0.2831, 0.7947]], "relaxed_in": "r²SCAN", "starting_structure": "a guess, made by putting other elements into another crystal's structure, and relaxing or resizing it with learned potentials"}, "values": {"filled_shells": {"Pb 6s": {"electrons_per_atom": 1.9, "centre_eV": -5.66, "lower_mark_eV": -8.4, "upper_mark_eV": -1.1}, "Pb 6p": {"electrons_per_atom": 0.8, "centre_eV": -4.02, "lower_mark_eV": -6.9, "upper_mark_eV": -1.7}, "Sb 5s": {"electrons_per_atom": 1.6, "centre_eV": -6.12, "lower_mark_eV": -10.0, "upper_mark_eV": -0.5}, "Sb 5p": {"electrons_per_atom": 1.5, "centre_eV": -4.06, "lower_mark_eV": -7.5, "upper_mark_eV": -0.6}, "P 3p": {"electrons_per_atom": 1.0, "centre_eV": -5.98, "lower_mark_eV": -7.6, "upper_mark_eV": -3.7}, "O 2p": {"electrons_per_atom": 5.0, "centre_eV": -3.67, "lower_mark_eV": -7.4, "upper_mark_eV": -1.5}}, "shares_within_0.3_eV_of_the_valence_band_top_percent": {"O 2p": 49, "Sb 5s": 27, "Sb 5p": 19, "P 3p": 1, "Pb 6p": 1, "Pb 6s": 1, "the rest": 4}, "shares_within_0.3_eV_of_the_conduction_band_bottom_percent": {"Pb 6p": 53, "Sb 5p": 23, "O 2p": 5, "P 3p": 1, "the rest": 17}, "shares_of_the_highest_filled_state_percent": {"O 2p": 46, "Sb 5s": 29, "Sb 5p": 22, "the rest": 3}, "shares_of_the_lowest_empty_state_percent": {"Pb 6p": 52, "Sb 5p": 24, "O 2p": 4, "P 3p": 1, "the rest": 18}}, "ground_state": {"method": "r²SCAN", "program": "our DFT code", "energy_above_hull_meV_per_atom": 1, "magnetic_order": "none"}, "run_times": {"this_property": ["Our DFT code, r²SCAN single point with density of states (16 atoms, 80 k-points, 891-point k-mesh for the density of states): 40 s on 16 vCPUs (AMD EPYC)."]}}